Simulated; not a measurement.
{"formula": "Ca6Ag2Sn7", "space_group": "C2/m", "property": "orbital make-up of the electronic states", "method": {"name": "r²SCAN, with Löwdin's projections of the states", "program": "our DFT code", "known_error": "In our tests on 61 crystals, our DFT code and VASP agreed within 0.05 eV on a centre and 1 point on a share nine times in ten, but another choice of orbitals often changes a share by 10 to 60% of itself, and typically moves a centre by 0.1 eV, or by 0.3 for an early metal's d and 0.7 for a metal's p."}, "notes": ["Our DFT code projects the states on free atoms' orbitals, made orthogonal by Löwdin's method, and our own script averages over energy, so counts and shares are approximate.", "A shell's centre is the mean energy of the middle 80% of its filled states, over all its element's atoms, and its marks are the means around their 10% and 90% points. Its count includes its share of the bonds, so a formally empty shell has one too.", "Energies are from the Fermi level, and states are counted down to −12 eV, or −17 for Sn 5s and Sn 5p. A shell may have gaps between its marks, so its centre is a mean and needn't be a level. Weight in a distant band can pull a mark far out, and the centre too.", "Densities of states are of both spins, and are converged to about 5%, except beside narrow peaks and in dips. Those at the Fermi level are averaged over about 0.1 eV, so beside a steep edge they take in its tail.", "The rest of the states lies in shells that aren't named, such as most elements' outer s, or in no orbital, as between the atoms. Most metals' empty p shells aren't projected on, so their neighbours' counts and shares take in part of that weight.", "The empty d shell of Ca is projected on for the shares, and not for the counts.", "The d shell of Ca is wide enough to take in part of the neighbours' states, so its weight at the Fermi level can be too high.", "These states are calculated without spin–orbit coupling, which would split Sn 5p."], "structure": {"cell": {"a": 14.493, "b": 4.629, "c": 12.563, "beta": 93.97}, "sites": [["Ca", "4i", 0.1944, 0, 0.7924], ["Ca", "4i", 0.3652, 0, 0.4959], ["Ca", "4i", 0.4603, 0, 0.7957], ["Ag", "4i", 0.1742, 0, 0.115], ["Sn", "2a", 0, 0, 0], ["Sn", "4i", 0.009, 0, 0.6171], ["Sn", "4i", 0.1831, 0, 0.3339], ["Sn", "4i", 0.3492, 0, 0.0236]], "relaxed_in": "r²SCAN", "starting_structure": "a guess, made by putting other elements into another crystal's structure, and relaxing or resizing it with learned potentials"}, "values": {"filled_shells": {"Ag 4d": {"electrons_per_atom": 9.8, "centre_eV": -5.28, "lower_mark_eV": -5.9, "upper_mark_eV": -4.4}, "Sn 5s": {"electrons_per_atom": 1.6, "centre_eV": -7.21, "lower_mark_eV": -9.1, "upper_mark_eV": -3.1}, "Sn 5p": {"electrons_per_atom": 3.5, "centre_eV": -2.11, "lower_mark_eV": -5.5, "upper_mark_eV": -0.5}}, "states_at_the_fermi_level_per_eV_per_atom": 0.27, "mean_states_per_eV_per_atom_in_ranges_from_the_fermi_level": {"−1.5 to 0 eV": 0.53, "−0.3 to 0 eV": 0.34, "0 to 0.3 eV": 0.25, "0 to 1.5 eV": 0.4}, "shares_at_the_fermi_level_percent": {"Sn 5p": 55, "Ca 3d": 30, "Sn 5s": 5, "Ag 4d": 3, "the rest": 6}, "states_at_the_fermi_level_per_eV_per_atom_of_its_element": {"Ca 3d": 0.2, "Ag 4d": 0.058, "Sn 5s": 0.032, "Sn 5p": 0.32}}, "ground_state": {"method": "r²SCAN", "program": "our DFT code", "energy_above_hull_meV_per_atom": 25, "magnetic_order": "none"}, "notes_on_the_results": {"notes": ["Within 1.5 eV of the Fermi level the density of states, per eV and atom and averaged over about 0.1 eV, is highest (0.72) at −1.15 eV. Within 1.5 eV of the Fermi level it is lowest (0.20) at +0.50 eV."]}, "run_times": {"this_property": ["Our DFT code, r²SCAN single point with density of states, 2 runs (15 atoms, 192 k-points, 1,350-point k-mesh for the density of states): 1.8 to 2.1 min each on 16 vCPUs (AMD EPYC).", "Of these, the runs added for the analysis of the shells (methods run: r²SCAN) used 33 vCPU-minutes.", "Of these, the runs added for the analysis of the Fermi level (methods run: r²SCAN) used 29 vCPU-minutes.", "A calculation may also rest on runs that weren't added for it."]}}